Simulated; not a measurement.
{"formula": "Gd2RuGa6", "space_group": "Fm-3m", "property": "orbital make-up of the electronic states", "method": {"name": "r²SCAN, with Löwdin's projections of the states", "program": "our DFT code", "known_error": "In our tests on 61 crystals, our DFT code and VASP agreed within 0.05 eV on a centre and 1 point on a share nine times in ten, but another choice of orbitals often changes a share by 10 to 60% of itself, and typically moves a centre by 0.1 eV, or by 0.3 for an early metal's d and 0.7 for a metal's p."}, "notes": ["Our DFT code projects the states on free atoms' orbitals, made orthogonal by Löwdin's method, and our own script averages over energy, so counts and shares are approximate.", "A shell's centre is the mean energy of the middle 80% of its filled states, over all its element's atoms, and its marks are the means around their 10% and 90% points. Its count includes its share of the bonds, so a formally empty shell has one too.", "r²SCAN puts Gd's filled 4f states about 3 eV too high, and its empty ones too low.", "Energies are from the Fermi level, and states are counted down to −12 eV, or −17 for Gd 5d, Ga 4s and Ga 4p. A shell may have gaps between its marks, so its centre is a mean and needn't be a level. Weight in a distant band can pull a mark far out, and the centre too.", "Densities of states are of both spins, and are converged to about 5%, except beside narrow peaks and in dips. Those at the Fermi level are averaged over about 0.1 eV, so beside a steep edge they take in its tail.", "The rest of the states lies in shells that aren't named, such as most elements' outer s, or in no orbital, as between the atoms. Most metals' empty p shells aren't projected on, so their neighbours' counts and shares take in part of that weight.", "The d shell of Gd is wide enough to take in part of the neighbours' states, so its weight in the filled states and at the Fermi level can be too high.", "These states are calculated without spin–orbit coupling, which would split Gd 4f.", "The remaining notes are on the crystal's structure and ground state.", "r²SCAN can choose the wrong magnetic order in a metal."], "structure": {"cell": {"a": 8.746}, "sites": [["Gd", "8c", 0.25, 0.25, 0.25], ["Ru", "4a", 0, 0, 0], ["Ga", "24e", 0.2841, 0, 0]], "relaxed_in": "r²SCAN", "starting_structure": "a guess, made by putting other elements into another crystal's structure, and relaxing or resizing it with learned potentials"}, "values": {"filled_shells": {"Gd 5d": {"electrons_per_atom": 2.3, "centre_eV": -2.72, "lower_mark_eV": -6.9, "upper_mark_eV": -0.4}, "Gd 4f": {"electrons_per_atom": 7.0, "centre_eV": -5.45, "lower_mark_eV": -5.5, "upper_mark_eV": -5.4}, "Ru 4d": {"electrons_per_atom": 7.5, "centre_eV": -2.2, "lower_mark_eV": -4.2, "upper_mark_eV": -0.3}, "Ga 4s": {"electrons_per_atom": 1.0, "centre_eV": -6.49, "lower_mark_eV": -10.2, "upper_mark_eV": -3.4}, "Ga 4p": {"electrons_per_atom": 2.0, "centre_eV": -3.28, "lower_mark_eV": -8.0, "upper_mark_eV": -0.8}}, "states_at_the_fermi_level_per_eV_per_atom": 0.53, "mean_states_per_eV_per_atom_in_ranges_from_the_fermi_level": {"−1.5 to 0 eV": 0.44, "−0.3 to 0 eV": 0.68, "0 to 0.3 eV": 0.37, "0 to 1.5 eV": 0.5}, "shares_at_the_fermi_level_percent": {"Ga 4p": 33, "Ru 4d": 32, "Gd 5d": 25, "Ga 4s": 5, "Gd 4f": 2, "the rest": 3}, "states_at_the_fermi_level_per_eV_per_atom_of_its_element": {"Gd 5d": 0.59, "Gd 4f": 0.056, "Ru 4d": 1.55, "Ga 4s": 0.039, "Ga 4p": 0.26}}, "ground_state": {"method": "r²SCAN", "program": "our DFT code", "energy_above_hull_meV_per_atom": 32, "magnetic_order": "antiferromagnetic"}, "notes_on_the_results": {"notes": ["Within 1.5 eV of the Fermi level the density of states, per eV and atom and averaged over about 0.1 eV, is highest (2.57) at the upper end of that range. Within 1.5 eV of the Fermi level it is lowest (0.25) at +0.65 eV."]}, "run_times": {"this_property": ["Our DFT code, r²SCAN single point with density of states (18 atoms, 144 k-points, 968-point k-mesh for the density of states, spin-polarised): 35 s on 16 vCPUs (AMD EPYC)."]}}